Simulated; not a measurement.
{"material": "amorphous Mg₅₁Si₄₉ oxide", "family": "silicate, aluminate and oxynitride glasses", "design": {"Al": 0, "Mg": 51, "Sr": 0, "La": 0, "Y": 0, "Sc": 0, "Ta": 0, "Ti": 0, "nitrogen": 0}, "nominal_atomic_percent": {"Mg": 20.48, "Si": 19.68, "O": 59.84}, "method": "One small cell of this glass, which a learned potential quenched from the melt. r²SCAN in the DFT code relaxed the atoms without spin, in a cell whose volume the potential had set, and HSE06 was run on the result. A gap lies between a cell's highest filled and lowest empty levels at Γ, so tail and defect states count. The formation energy is from the elements' crystals and O₂ and N₂ molecules, with no correction. The quench is many orders of magnitude faster than any real melt's, and the glass has no hydrogen or pores, so a deposited film may be denser or lighter. This composition may crystallise or unmix when it is really melted.", "check_against_measurements": "None of these values has been checked against measurements.", "atoms_in_the_cell": {"Mg": 17, "O": 49, "Si": 16}, "shows_crystalline_order": false, "formation_energy_ev_per_atom": -2.937, "r2scan_gap_ev": 4.577, "hse06_gap_ev": 5.683, "relaxation": {"converged": true, "steps": 5, "energy_change_ev": -0.067, "largest_force_left_ev_per_angstrom": 0.019}, "structure_from_the_learned_potential": {"cubic_cell_side_angstrom": 10.14, "positions_angstrom": {"Mg": [[5.001, 3.896, 0.497], [0.816, 7.199, 8.173], [5.259, 6.673, 9.055], [3.759, 0.376, 5.505], [9.147, 1.726, 7.727], [8.095, 5.528, 9.714], [0.375, 7.813, 1.639], [2.469, 9.511, 2.774], [1.995, 5.047, 4.997], [2.192, 1.521, 0.386], [7.59, 2.337, 0.419], [4.35, 3.453, 5.152], [6.56, 1.506, 5.726], [3.155, 7.579, 6.616], [4.409, 1.477, 8.523], [9.849, 4.51, 7.273], [5.3, 1.29, 2.57]], "O": [[2.797, 3.002, 8.865], [5.977, 7.455, 4.943], [0.323, 9.921, 5.251], [4.462, 9.601, 2.502], [8.1, 3.417, 7.747], [3.541, 0.226, 9.727], [5.643, 2.947, 6.791], [6.239, 2.423, 4.014], [5.938, 2.525, 9.314], [2.714, 3.863, 3.609], [7.538, 8.313, 6.91], [6.29, 4.948, 8.818], [8.333, 0.885, 9.319], [3.778, 5.25, 9.801], [0.113, 4.261, 2.688], [7.037, 0.919, 1.668], [1.881, 1.307, 2.378], [8.383, 9.958, 3.639], [3.574, 6.28, 5.093], [4.592, 8.069, 0.323], [0.958, 8.148, 3.447], [2.59, 8.027, 8.59], [1.418, 5.295, 8.338], [9.126, 9.36, 1.163], [3.111, 1.325, 7.023], [2.764, 9.011, 5.03], [0.646, 2.657, 7.343], [3.832, 1.665, 4.09], [6.489, 3.852, 1.776], [9.073, 6.298, 7.977], [4.759, 6.931, 2.688], [1.486, 4.125, 0.566], [8.929, 3.842, 0.348], [9.469, 8.665, 8.769], [1.126, 7.434, 6.176], [3.95, 2.538, 1.582], [2.08, 8.6, 1.014], [9.845, 6.174, 0.831], [2.824, 3.836, 6.329], [5.585, 9.934, 5.998], [0.106, 4.539, 5.307], [8.038, 4.311, 3.976], [0.717, 0.619, 9.689], [6.787, 8.472, 2.006], [9.664, 2.144, 4.089], [7.189, 7.339, 9.416], [8.374, 1.052, 6.046], [4.985, 7.688, 7.341], [5.524, 4.886, 4.134]], "Si": [[4.917, 6.433, 4.233], [5.163, 8.291, 1.878], [6.619, 3.872, 3.374], [9.479, 10.01, 9.778], [6.509, 3.519, 8.073], [2.932, 2.445, 2.914], [7.805, 9.735, 2.131], [6.018, 8.378, 6.306], [3.126, 8.801, 9.916], [2.241, 2.676, 7.262], [0.01, 4.595, 1.121], [9.235, 0.702, 4.735], [2.382, 4.58, 9.4], [9.57, 3.782, 4.07], [8.214, 7.679, 8.238], [1.181, 8.55, 4.992]]}}, "structure_relaxed_by_dft": {"cubic_cell_side_angstrom": 10.14, "positions_angstrom": {"Mg": [[4.975, 3.88, 0.535], [0.809, 7.191, 8.175], [5.249, 6.68, 9.049], [3.742, 0.369, 5.524], [9.142, 1.724, 7.711], [8.086, 5.525, 9.7], [0.378, 7.793, 1.652], [2.469, 9.515, 2.788], [2.028, 5.012, 4.967], [2.171, 1.513, 0.388], [7.601, 2.326, 0.406], [4.368, 3.436, 5.133], [6.568, 1.525, 5.717], [3.147, 7.592, 6.622], [4.412, 1.463, 8.544], [9.854, 4.514, 7.235], [5.308, 1.272, 2.592]], "O": [[2.795, 2.986, 8.858], [5.958, 7.499, 4.947], [0.351, 9.964, 5.259], [4.459, 9.599, 2.504], [8.088, 3.406, 7.743], [3.541, 0.216, 9.752], [5.629, 2.923, 6.801], [6.213, 2.456, 4.012], [5.94, 2.54, 9.329], [2.748, 3.858, 3.576], [7.538, 8.337, 6.922], [6.286, 4.964, 8.775], [8.314, 0.873, 9.299], [3.774, 5.23, 9.81], [0.105, 4.273, 2.665], [7.06, 0.945, 1.692], [1.892, 1.305, 2.38], [8.398, 9.955, 3.643], [3.574, 6.286, 5.103], [4.584, 8.053, 0.338], [0.923, 8.152, 3.465], [2.588, 8.018, 8.609], [1.428, 5.291, 8.319], [9.129, 9.364, 1.161], [3.091, 1.285, 7.057], [2.762, 9.008, 4.996], [0.641, 2.654, 7.33], [3.832, 1.65, 4.108], [6.494, 3.915, 1.781], [9.065, 6.295, 7.973], [4.761, 6.942, 2.7], [1.465, 4.083, 0.539], [8.919, 3.84, 0.328], [9.474, 8.652, 8.773], [1.127, 7.478, 6.199], [3.977, 2.503, 1.599], [2.07, 8.607, 1.028], [9.859, 6.168, 0.797], [2.836, 3.791, 6.304], [5.589, 9.956, 6.012], [0.145, 4.542, 5.277], [8.046, 4.31, 3.993], [0.708, 0.613, 9.683], [6.79, 8.487, 2.013], [9.655, 2.152, 4.082], [7.186, 7.328, 9.411], [8.367, 1.04, 6.037], [4.981, 7.717, 7.348], [5.537, 4.909, 4.161]], "Si": [[4.924, 6.451, 4.246], [5.167, 8.298, 1.886], [6.622, 3.899, 3.381], [9.474, 10.006, 9.771], [6.497, 3.52, 8.067], [2.95, 2.421, 2.921], [7.821, 9.746, 2.133], [6.022, 8.4, 6.319], [3.114, 8.797, 9.934], [2.24, 2.65, 7.261], [0.0, 4.59, 1.092], [9.246, 0.712, 4.732], [2.376, 4.558, 9.391], [9.579, 3.788, 4.05], [8.212, 7.673, 8.236], [1.175, 8.569, 5.0]]}}, "run_times": ["a learned potential's quench at 7 K/ps in LAMMPS, 4 melts to a run, 4 runs (401 atoms): 2,992 to 4,468 s each on 4 vCPUs (AMD EPYC, Intel Xeon).", "a learned potential's quench of 6 small cells in LAMMPS (80 atoms): 275 s on 4 vCPUs (AMD EPYC).", "r²SCAN relaxation, 6 runs (80 to 82 atoms): 17 to 78 s each on 16 vCPUs (Intel Xeon).", "r²SCAN single point, 6 runs (80 to 82 atoms): 5 to 18 s each on 16 vCPUs (AMD EPYC, Intel Xeon).", "HSE06 single point, 6 runs (80 to 82 atoms): 11 to 37 s each on 16 vCPUs (AMD EPYC, Intel Xeon)."]}